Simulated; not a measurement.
{"material": "P6₃mc MgTe(11-20) on Fm-3m K₂S(110)", "family": "junctions of semiconductors and insulators", "design": {"substrate": "K2S", "film": "MgTe", "fit": 1}, "method": "One abrupt interface between two stoichiometric slabs in vacuum, at 0 K, with the film strained to the substrate. Indices are on the axes of each space group's standard setting. Each crystal was relaxed beforehand in r²SCAN+rVV10 in VASP. The learned potential PET-MAD ranked its faces and endings, and with D3 chose the arrangement, and but for magnetic metals and some other magnets set the film's thinning and inner displacements and each slab's far face, which DFT holds as they are. r²SCAN+rVV10 in our DFT code (PAW, 480 eV, dipole correction) relaxed up to 6 Å on each side of the interface, and the same atoms of each slab alone, for up to three pairs of endings. The values are those of the pair with the highest work of separation less the cost of its two cuts, which is the potential's less what the bare slabs gain in DFT. Band edges are those of the unstrained bulk crystals in HSE06, plus any spin–orbit shift from r²SCAN in VASP, lined up by the atoms' potentials in each slab's middle, and followed to the interface along any field there.", "check_against_measurements": {"summary": "The valence offsets were compared with published measurements on 103 pairs, whatever face was measured, and the conduction offsets on 40, many of them derived from measured gaps. They were 0.91 and 0.93 eV off (root mean square). Half of the valence offsets were within 0.38 eV, but 19 missed by over 1 eV, and the worst by 3.9 eV. Sorted afterwards, those with a face that is said to be made neutral by a partly filled plane, or with a warning of a field, did no better than predicting no change, and those with a gap of over 6 eV were about 1.2 eV off. The work and the dipole are unchecked. About a fifth of the library was added after this comparison: most of its magnets, ordered alloys and semimetals, every crystal of over 24 atoms, and those with Pr, Nd or a noble gas.", "properties": {"valence offset": {"bar": "missed, with a mean error in a change of 0.92 eV, against a bar of 0.35 and 1.76 for predicting no change", "least_change_taken_as_resolved": "0.95 eV"}, "conduction offset": {"bar": "missed, with a mean error in a change of 0.70 eV, against a bar of 0.35 and 1.42 for predicting no change", "least_change_taken_as_resolved": "0.95 eV"}}}, "known_limit": "Our DFT code often warns that a k-mesh, which is shifted off Γ, lacks the crystal's symmetry. For 107 bulk crystals with that warning, the HSE06 gaps were within 0.1 eV of VASP's. Its effect on the slabs is untested.", "warnings": ["Nothing tests how far the two crystals would react in time, or whether this interface could be grown. Other faces, endings or oxygen contents can give very different values."], "caution": "Some of these results are doubtful; see the notes after them.", "substrate": {"formula": "K2S", "space_group": "Fm-3m", "lattice_lengths_A": [7.365, 7.365, 7.365], "face": "(110)", "cells_in_the_ending": 1, "outer_planes_before_relaxing": "K₂S, K₂S at 2.6 Å", "on_the_relaxed_bare_face": "each element's outermost atom lies at a depth of 0.0 Å for K and 0.2 Å for S", "hse06_gap_eV": 3.36, "r2scan_rvv10_gap_without_spin_orbit_coupling_eV": 2.68, "spin_orbit_coupling_included": false, "bare_ionisation_energy_eV": 4.56, "bare_electron_affinity_eV": 1.2}, "film": {"formula": "MgTe", "space_group": "P6_3mc", "lattice_lengths_A": [4.554, 4.554, 7.436], "face": "(11-20)", "cells_in_the_ending": 1, "outer_planes_before_relaxing": "Mg₂Te₂, Mg₂Te₂ at 2.3 Å", "on_the_relaxed_bare_face": "each element's outermost atom lies at a depth of 0.0 Å for Te and 0.7 Å for Mg", "note": "The lattice lengths are the unstrained crystal's, and the bare levels the strained film's.", "hse06_gap_eV": 3.11, "r2scan_rvv10_gap_without_spin_orbit_coupling_eV": 3.15, "spin_orbit_coupling_included": true, "bare_ionisation_energy_eV": 6.16, "bare_electron_affinity_eV": 3.05}, "fit": "2 cells of MgTe(11-20) on 3 of K₂S(110), with [0001] along [001], in 115.1 Å² and 127 atoms; the film is strained by −0.9% and −1.0% in the plane and +0.9% along its normal", "values": {"valence_offset_eV": -0.05, "conduction_offset_eV": -0.29, "work_of_separation_J_per_m2": 0.51, "shortest_distance_across_A": 2.37, "interface_dipole_eV": 1.55, "alignment": "between types I and II, as the two valence edges are nearly level"}, "standard_errors": {}, "definitions": {"valence_offset_eV": "The film's valence edge less the substrate's.", "conduction_offset_eV": "The film's conduction edge less the substrate's.", "work_of_separation_J_per_m2": "The energy to part the interface into two relaxed slabs, with the film still strained.", "shortest_distance_across_A": "The shortest distance between an atom of the substrate and one of the film.", "interface_dipole_eV": "How far joining raises the film's levels against the substrate's, from where a common vacuum level puts them."}, "search": ["the learned potential PET-MAD, with D3's dispersion, relaxed 32 placings, and has a work of separation of 0.55 J/m² for this one", "K₂S ends, before relaxing and in one cell of its face, in K₂S, K₂S at 2.6 Å", "MgTe ends, before relaxing and in one cell of its face, in Mg₂Te₂, Mg₂Te₂ at 2.3 Å"], "other_endings": [], "bonding": "shortest distance across 2.37 Å (Mg–S, the film's atom first); contacts within 1.17 times their covalent radii and 0.7 Å of both atoms' shortest: Mg–S 1.7 per nm² at 2.37–2.42 Å, Te–K 7.8 per nm² at 3.39–3.95 Å, Mg–K 0.9 per nm² at 3.96 Å", "structure": {"cell_A": [[0.0, 7.365, 0.0], [-15.624, 0.0, 0.0], [0.0, 0.0, 48.0]], "symbols": "K K S K K S K K S K K S K K S K K S K K S K K S K K S K K S K K S K K S K K S K K S K K S K K S K K S K K S K K S K K S K K S Mg Mg Te Te Mg Mg Te Te Mg Mg Te Te Mg Mg Te Te Mg Mg Te Te Mg Mg Te Te Mg Mg Te Te Mg Mg Te Te Mg Mg Te Te Mg Mg Te Te Mg Mg Te Te Mg Mg Te Te Mg Mg Te Te Mg Mg Te Te Mg Mg Te Te Mg Mg Te Te", "substrate_atoms": 63, "positions_from_the_learned_potential_A": [[-7.81, 1.71, 6.72], [-7.81, 5.66, 6.72], [-10.42, 7.36, 6.89], [-10.42, 5.51, 9.35], [-10.42, 1.86, 9.35], [-7.82, 3.68, 9.24], [-7.81, 1.84, 11.9], [-7.81, 5.52, 11.9], [-10.42, 0.0, 11.9], [-10.42, 5.52, 14.5], [-10.42, 1.84, 14.5], [-7.81, 3.68, 14.5], [-7.81, 1.84, 17.11], [-7.81, 5.52, 17.11], [-10.42, 0.0, 17.11], [-10.31, 5.47, 19.73], [-10.43, 1.87, 19.96], [-7.83, 3.63, 19.66], [-7.4, 1.82, 22.47], [-7.31, 5.43, 22.17], [-9.78, 7.23, 22.26], [-2.61, 1.71, 6.72], [-2.61, 5.66, 6.72], [-5.21, 7.36, 6.89], [-5.21, 5.51, 9.35], [-5.21, 1.86, 9.35], [-2.61, 3.68, 9.24], [-2.6, 1.84, 11.9], [-2.6, 5.52, 11.9], [-5.21, 0.0, 11.9], [-5.21, 5.52, 14.5], [-5.21, 1.84, 14.5], [-2.6, 3.68, 14.5], [-2.6, 1.84, 17.11], [-2.6, 5.52, 17.11], [-5.21, 0.0, 17.11], [-5.18, 5.41, 19.42], [-5.2, 1.95, 19.45], [-2.49, 3.7, 19.66], [-2.76, 1.86, 22.18], [-2.86, 5.58, 22.25], [-5.14, 0.01, 21.61], [-13.02, 1.71, 6.72], [-13.02, 5.66, 6.72], [-0.0, 7.36, 6.89], [-0.0, 5.51, 9.35], [-0.0, 1.86, 9.35], [-13.03, 3.68, 9.24], [-13.02, 1.84, 11.9], [-13.02, 5.52, 11.9], [0.0, 0.0, 11.9], [0.0, 5.52, 14.5], [0.0, 1.84, 14.5], [-13.02, 3.68, 14.5], [-13.02, 1.84, 17.11], [-13.02, 5.52, 17.11], [0.0, 0.0, 17.11], [-0.02, 5.56, 19.84], [-15.61, 1.85, 19.71], [-13.08, 3.77, 20.0], [-14.09, 2.56, 22.99], [-12.79, 6.11, 22.37], [-0.18, 0.04, 22.51], [-5.74, 6.68, 40.56], [-15.25, 3.0, 40.55], [-5.1, 4.15, 41.28], [-0.26, 0.47, 41.28], [-1.36, 7.07, 38.86], [-4.01, 3.39, 38.86], [-1.35, 4.26, 38.79], [-4.02, 0.58, 38.79], [-5.28, 7.02, 36.49], [-0.08, 3.34, 36.49], [-5.28, 4.25, 36.49], [-0.1, 0.56, 36.49], [-1.38, 7.02, 34.2], [-3.99, 3.34, 34.2], [-1.37, 4.25, 34.2], [-4.0, 0.56, 34.2], [-5.28, 7.02, 31.9], [-0.08, 3.34, 31.9], [-5.28, 4.25, 31.9], [-0.1, 0.56, 31.9], [-1.43, 7.02, 29.61], [-3.97, 3.32, 29.67], [-1.34, 4.22, 29.56], [-4.05, 0.55, 29.59], [-5.25, 7.04, 27.21], [-15.57, 3.3, 27.31], [-5.18, 4.23, 27.33], [-0.08, 0.54, 27.34], [-0.96, 7.01, 24.79], [-3.24, 2.93, 25.92], [-1.03, 4.13, 24.86], [-3.71, 0.44, 25.08], [-13.55, 6.68, 40.56], [-7.44, 3.0, 40.55], [-12.91, 4.15, 41.28], [-8.08, 0.47, 41.28], [-9.17, 7.07, 38.86], [-11.82, 3.39, 38.86], [-9.16, 4.26, 38.79], [-11.83, 0.58, 38.79], [-13.09, 7.02, 36.49], [-7.9, 3.34, 36.49], [-13.09, 4.25, 36.49], [-7.91, 0.56, 36.49], [-9.19, 7.02, 34.2], [-11.8, 3.34, 34.2], [-9.18, 4.25, 34.2], [-11.81, 0.56, 34.2], [-13.09, 7.02, 31.9], [-7.9, 3.34, 31.9], [-13.09, 4.25, 31.9], [-7.91, 0.56, 31.9], [-9.01, 7.03, 29.46], [-11.68, 3.36, 29.72], [-9.05, 4.23, 29.51], [-11.64, 0.59, 29.72], [-13.09, 7.09, 27.57], [-7.77, 3.23, 27.2], [-12.98, 4.3, 27.43], [-7.97, 0.45, 26.94], [-9.68, 6.88, 24.61], [-11.17, 2.96, 25.9], [-9.01, 4.13, 24.87], [-12.17, 0.59, 25.16]], "relaxed_positions_A": [[-7.81, 1.71, 6.72], [-7.81, 5.66, 6.72], [-10.42, 7.36, 6.89], [-10.42, 5.51, 9.35], [-10.42, 1.86, 9.35], [-7.82, 3.68, 9.24], [-7.81, 1.84, 11.9], [-7.81, 5.52, 11.9], [-10.42, 0.0, 11.9], [-10.42, 5.52, 14.5], [-10.42, 1.84, 14.5], [-7.81, 3.68, 14.5], [-7.81, 1.84, 17.11], [-7.81, 5.52, 17.11], [-10.42, 0.0, 17.11], [-10.3, 5.47, 19.73], [-10.42, 1.87, 19.96], [-7.81, 3.63, 19.67], [-7.42, 1.83, 22.44], [-7.34, 5.44, 22.15], [-9.8, 7.24, 22.27], [-2.61, 1.71, 6.72], [-2.61, 5.66, 6.72], [-5.21, 7.36, 6.89], [-5.21, 5.51, 9.35], [-5.21, 1.86, 9.35], [-2.61, 3.68, 9.24], [-2.6, 1.84, 11.9], [-2.6, 5.52, 11.9], [-5.21, 0.0, 11.9], [-5.21, 5.52, 14.5], [-5.21, 1.84, 14.5], [-2.6, 3.68, 14.5], [-2.6, 1.84, 17.11], [-2.6, 5.52, 17.11], [-5.21, 0.0, 17.11], [-5.18, 5.41, 19.42], [-5.2, 1.95, 19.44], [-2.5, 3.7, 19.67], [-2.76, 1.85, 22.17], [-2.85, 5.57, 22.23], [-5.13, 0.01, 21.64], [-13.02, 1.71, 6.72], [-13.02, 5.66, 6.72], [-0.0, 7.36, 6.89], [-0.0, 5.51, 9.35], [-0.0, 1.86, 9.35], [-13.03, 3.68, 9.24], [-13.02, 1.84, 11.9], [-13.02, 5.52, 11.9], [0.0, 0.0, 11.9], [0.0, 5.52, 14.5], [0.0, 1.84, 14.5], [-13.02, 3.68, 14.5], [-13.02, 1.84, 17.11], [-13.02, 5.52, 17.11], [0.0, 0.0, 17.11], [-0.03, 5.57, 19.82], [-15.61, 1.84, 19.71], [-13.08, 3.77, 20.01], [-14.06, 2.55, 22.95], [-12.8, 6.11, 22.34], [-0.17, 0.03, 22.53], [-5.75, 6.67, 40.59], [-15.26, 2.99, 40.58], [-5.11, 4.15, 41.31], [-0.27, 0.47, 41.31], [-1.37, 7.06, 38.89], [-4.02, 3.38, 38.89], [-1.36, 4.25, 38.82], [-4.03, 0.57, 38.82], [-5.29, 7.02, 36.53], [-0.09, 3.33, 36.52], [-5.29, 4.24, 36.52], [-0.11, 0.56, 36.52], [-1.39, 7.02, 34.23], [-4.0, 3.33, 34.23], [-1.38, 4.24, 34.23], [-4.01, 0.56, 34.23], [-5.29, 7.02, 31.93], [-0.09, 3.33, 31.93], [-5.29, 4.24, 31.93], [-0.11, 0.56, 31.93], [-1.44, 7.01, 29.62], [-3.98, 3.33, 29.68], [-1.34, 4.21, 29.59], [-4.07, 0.55, 29.62], [-5.25, 7.06, 27.21], [-15.56, 3.3, 27.32], [-5.19, 4.24, 27.33], [-0.1, 0.52, 27.37], [-0.96, 7.01, 24.78], [-3.22, 2.93, 25.95], [-1.02, 4.13, 24.88], [-3.7, 0.45, 25.11], [-13.56, 6.67, 40.59], [-7.45, 2.99, 40.58], [-12.92, 4.15, 41.31], [-8.09, 0.47, 41.31], [-9.18, 7.06, 38.89], [-11.83, 3.38, 38.89], [-9.17, 4.25, 38.82], [-11.84, 0.57, 38.82], [-13.1, 7.02, 36.53], [-7.91, 3.33, 36.52], [-13.1, 4.24, 36.52], [-7.92, 0.56, 36.52], [-9.2, 7.02, 34.23], [-11.81, 3.33, 34.23], [-9.19, 4.24, 34.23], [-11.82, 0.56, 34.23], [-13.1, 7.02, 31.93], [-7.91, 3.33, 31.93], [-13.1, 4.24, 31.93], [-7.92, 0.56, 31.93], [-9.02, 7.03, 29.47], [-11.69, 3.36, 29.73], [-9.05, 4.22, 29.54], [-11.65, 0.58, 29.75], [-13.1, 7.1, 27.58], [-7.77, 3.24, 27.2], [-12.99, 4.3, 27.46], [-7.97, 0.45, 26.97], [-9.7, 6.88, 24.61], [-11.17, 2.95, 25.93], [-9.02, 4.13, 24.88], [-12.19, 0.59, 25.18]], "largest_force_eV_per_A": 0.03}, "notes_on_the_results": {"warnings": ["The joined cell has rearranged, moving an atom of K in K₂S by 1.4 Å and an atom of Mg in MgTe by 1.3 Å, and another search could end elsewhere."]}, "run_times": ["structure search with the learned potential PET-MAD and D3 (127 atoms): 181 s on 16 vCPUs (AMD EPYC).", "r²SCAN+rVV10 potentials and edges of a bulk crystal in our DFT code, 2 runs (3 to 4 atoms): 11 to 13 s each on 16 vCPUs (AMD EPYC).", "HSE06 band edges of a bulk crystal in our DFT code, 2 runs (3 to 4 atoms): 8 to 11 s each on 16 vCPUs (AMD EPYC).", "r²SCAN+rVV10 relaxation of a slab in our DFT code, 3 runs (63 to 127 atoms): 33 to 299 s each on 16 vCPUs (AMD EPYC, Intel Xeon).", "r²SCAN+rVV10 single point of a slab in our DFT code, 3 runs (63 to 127 atoms): 21 to 141 s each on 16 vCPUs (AMD EPYC, Intel Xeon)."]}